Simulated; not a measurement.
{"reaction": "ReF6 + SiH2Cl2 → Re(SiHCl2)F5 + HF", "what": "Silylation in the gas: the SiHCl2 of SiH2Cl2 takes the place of F on Re, and that leaves with its H.", "about": "One reaction of two uncharged molecules in the gas. The first is a precursor for atomic layer or chemical vapour deposition, a fragment of one or the product of its earlier exchanges, and the other a co-reactant, etchant, by-product or radical that it may meet. Such reactions run where doses overlap, and are only analogues of those on a surface. The reaction was listed by rule, so the same pair may react faster in another way, and its molecules may never have been made. Each is taken as a monomer, though some, such as BH3 and many of Al's, dimerise. Formulas show which atoms are joined, and no multiple bonds.", "method": {"program": "PySCF 2.15.1, in Gaussian basis sets with density fitting. Elements beyond Kr have scalar-relativistic core potentials, and lighter ones no relativity.", "search": "The learned potential OrbMol-v2 searched each molecule's shapes, conformers and spins. It sought the path from random guesses with the bonds half made, and by drawing the free molecules together, and followed each saddle down on both sides. Isomers of one complex are taken to interconvert freely.", "structures": "The lowest few forms of each molecule and the lowest path's saddles were relaxed in ωB97X-D3(BJ), in def2-TZVP with def2-SVP on C and H. So were that path's intermediates, and the reactants' complex and the deepest one where the potential binds them by over 34 kJ/mol, in one whole spin. That functional also gave the harmonic vibrations (by finite differences), the dipoles, the Mayer bond orders and the Hirshfeld charges, whose free atoms are spherical, spin-restricted Hartree–Fock ones."}, "no_result": "No minimum was found in which Re(SiHCl2)F5 stays as it's written. In ωB97X-D3(BJ) the lowest of its 3 starts relaxed to a form in which a new Si–F bond has formed. So no path was sought.", "run_times": ["search over shapes, conformers and spins, with the learned potential OrbMol-v2, 4 runs (2 to 10 atoms): 12 to 59 s each on 4 vCPUs (AMD EPYC, Intel Xeon).", "ωB97X-D3(BJ) relaxations and vibrations, and single points in four functionals, in PySCF, 2 runs (7 to 10 atoms): 1,198 to 1,368 s each on 16 vCPUs (AMD EPYC).", "ωB97X-D3(BJ) relaxations and vibrations, and single points in four functionals, in PySCF, 2 runs (2 to 5 atoms): 10 to 66 s each on 4 vCPUs (AMD EPYC)."]}